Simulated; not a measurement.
{"formula": "BaSnTe2", "space_group": "P2_1/c", "property": "orbital make-up of the electronic states", "method": {"name": "r²SCAN+rVV10, with Löwdin's projections of the states", "program": "our DFT code", "known_error": "In our tests on 61 crystals, our DFT code and VASP agreed within 0.05 eV on a centre and 1 point on a share nine times in ten, but another choice of orbitals often changes a share by 10 to 60% of itself, and typically moves a centre by 0.1 eV, or by 0.3 for an early metal's d and 0.7 for a metal's p."}, "notes": ["Our DFT code projects the states on free atoms' orbitals, made orthogonal by Löwdin's method, and our own script averages over energy, so counts and shares are approximate.", "A shell's centre is the mean energy of the middle 80% of its filled states, over all its element's atoms, and its marks are the means around their 10% and 90% points. Its count includes its share of the bonds, so a formally empty shell has one too.", "Energies are from the valence-band top, and states are counted down to −17 eV. A shell may have gaps between its marks, so its centre is a mean and needn't be a level. Weight in a distant band can pull a mark far out, and the centre too.", "The shares of the highest filled and the lowest empty state are means over any states that are degenerate with them. Those within 0.3 eV can differ, since a flatter band nearby can outweigh that state.", "The rest of the states lies in shells that aren't named, such as most elements' outer s, or in no orbital, as between the atoms. Most metals' empty p shells aren't projected on, so their neighbours' counts and shares take in part of that weight.", "The empty d shell of Ba is projected on for the shares, and not for the counts.", "The d shell of Ba is wide enough to take in part of the neighbours' states, so its weight in the filled states can be too high.", "These states are calculated without spin–orbit coupling, which would split Ba 5p, Sn 5p and Te 5p.", "The remaining notes are on the crystal's structure and ground state.", "The gap in r²SCAN+rVV10 is typically 20 to 30% too narrow, by our tests."], "caution": "The crystal's structure or ground state is in some doubt; see the notes after the results.", "structure": {"cell": {"a": 6.802, "b": 12.942, "c": 6.847, "beta": 98.03}, "sites": [["Ba", "4e", 0.1082, 0.1045, 0.2879], ["Sn", "4e", 0.4226, 0.635, 0.6654], ["Te", "4e", 0.1495, 0.1306, 0.7961], ["Te", "4e", 0.3848, 0.6432, 0.0988]], "relaxed_in": "r²SCAN+rVV10", "starting_structure": "a guess, made by putting other elements into a known structure and scaling its cell"}, "values": {"filled_shells": {"Ba 5p": {"electrons_per_atom": 6.0, "centre_eV": -12.98, "lower_mark_eV": -13.2, "upper_mark_eV": -12.4}, "Sn 5s": {"electrons_per_atom": 1.8, "centre_eV": -5.82, "lower_mark_eV": -9.2, "upper_mark_eV": -0.9}, "Sn 5p": {"electrons_per_atom": 2.1, "centre_eV": null, "lower_mark_eV": null, "upper_mark_eV": -0.5}, "Te 5s": {"electrons_per_atom": 1.8, "centre_eV": -10.28, "lower_mark_eV": -11.3, "upper_mark_eV": -8.1}, "Te 5p": {"electrons_per_atom": 4.8, "centre_eV": -1.64, "lower_mark_eV": -3.9, "upper_mark_eV": -0.5}}, "shares_within_0.3_eV_of_the_valence_band_top_percent": {"Te 5p": 68, "Sn 5p": 14, "Sn 5s": 10, "Ba 5d": 5, "the rest": 2}, "shares_within_0.3_eV_of_the_conduction_band_bottom_percent": {"Sn 5p": 56, "Te 5p": 15, "Ba 5d": 14, "Te 5s": 5, "Sn 5s": 4, "the rest": 6}, "shares_of_the_highest_filled_state_percent": {"Te 5p": 67, "Sn 5s": 15, "Sn 5p": 12, "Ba 5d": 4, "the rest": 2}, "shares_of_the_lowest_empty_state_percent": {"Sn 5p": 56, "Ba 5d": 20, "Te 5p": 11, "Sn 5s": 5, "Te 5s": 3, "the rest": 5}}, "ground_state": {"method": "r²SCAN+rVV10", "program": "our DFT code", "energy_above_hull_meV_per_atom": 24, "magnetic_order": "none"}, "notes_on_the_results": {"notes": ["Part of Sn 5p lies far down, among the s bands, which pull its lower mark down to −8.8 eV, and can pull its centre too, which comes out at −2.59 eV, so neither is given as a value.", "The highest energy at which Ba 5p holds most of the states is −12.80 eV, and the next band begins 1.45 eV above that.", "The remaining notes are on the crystal's structure and ground state.", "The crystal's relaxation moved far from the starting structure."]}, "run_times": {"this_property": ["Our DFT code, r²SCAN+rVV10 single point with density of states, 2 runs (16 atoms, 48 k-points, 360-point k-mesh for the density of states): 58 to 68 s each on 16 vCPUs (AMD EPYC).", "Of these, the runs added for the analysis of the shells (methods run: r²SCAN+rVV10) used 15 vCPU-minutes.", "Of these, the runs added for the analysis of the band edges (methods run: r²SCAN+rVV10) used 18 vCPU-minutes.", "A calculation may also rest on runs that weren't added for it."]}}